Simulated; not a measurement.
{"material": "Cmcm CrB(010) on Pnma BaI₂(100)", "family": "metals on semiconductors and insulators", "design": {"substrate": "BaI2", "film": "CrB", "fit": 1}, "method": "One abrupt interface between two stoichiometric slabs in vacuum, at 0 K, with the film strained to the substrate. Indices are on the axes of each space group's standard setting. Each crystal was relaxed beforehand in r²SCAN+rVV10 in VASP. The learned potential PET-MAD ranked its faces and endings, and with D3 chose the arrangement, and but for magnetic metals and some other magnets set the film's thinning and inner displacements and each slab's far face, which DFT holds as they are. r²SCAN+rVV10 in our DFT code (PAW, 480 eV, dipole correction) relaxed up to 6 Å on each side of the interface, and the same atoms of each slab alone, for up to three pairs of endings. The values are those of the pair with the highest work of separation less the cost of its two cuts, which is the potential's less what the bare slabs gain in DFT. Band edges are those of the unstrained bulk crystals in HSE06, plus any spin–orbit shift from r²SCAN in VASP, lined up by the atoms' potentials in each slab's middle, and followed to the interface along any field there.", "check_against_measurements": {"summary": "The barriers were compared with published measurements on 249 pairs, whatever face was measured and with a pair's two barriers related by its measured gap, and were 0.45 eV off for electrons and 0.53 for holes (root mean square), with the largest misses on wide gaps. Their differences between two substrates under one metal beat predicting none, though for electrons only narrowly without the gaps of over 5 eV, but those between two metals on one substrate didn't: they were 0.44 eV off against 0.38, though 70% of those measured at 0.2 eV or more had the right sign. The works were compared with those of 62 pairs, mostly from liquid drops on ceramics or glass and then raised by 28% (the median by which the solid metals' calculated surface energies exceed their liquids' measured surface tensions), and were 0.76 J/m² too high on average, most of all on nitrides, SiC and diamond, and their differences were worse than predicting none (1.04 against 0.54 J/m²). The dipole is unchecked. Where two metals' barriers were calculated to differ by 0.65 eV or more, the measured difference was typically a third of that, so a ranking of metals is the calculation's, and may not hold in real contacts. The 25 electron barriers that were calculated at 0.6 eV or less, with 1.5 eV or more for holes, were 0.5 eV too low on average. About a fifth of the library was added after this comparison: most of its magnets, ordered alloys and semimetals, every crystal of over 24 atoms, and those with Pr, Nd or a noble gas. Eleven electron barriers with those metals, seven of them Cr's, were then 0.77 eV off, or 0.43 without Cr on BN, which was 2.2 eV too low. Three more were stopped unfinished.", "properties": {"electron barrier": {"bar": "missed, with an error in a change of substrate of 0.63 eV, against a bar of 0.40 and 1.31 for predicting no change", "least_change_taken_as_resolved": "0.65 eV"}, "hole barrier": {"bar": "missed, with an error in a change of substrate of 0.80 eV, against a bar of 0.40 and 1.71 for predicting no change", "least_change_taken_as_resolved": "0.8 eV"}}, "failed": {"a barrier's change between two metals on one substrate": "an error of 0.44 eV, against a bar of 0.40 and 0.38 for predicting no change", "work of separation": "an error in a change of 1.04 J/m², against a bar of 0.45 and 0.54 for predicting no change"}}, "known_limit": "Against measurements of liquid metals on crystals with a gap, this method's works of separation did worse than predicting no change. They are those of ideal, clean faces, and can be many times the measured ones, above all on diamond, SiC and nitrides.", "warnings": ["Nothing tests how far the two crystals would react in time, or whether this interface could be grown. Other faces, endings or oxygen contents can give very different values."], "substrate": {"formula": "BaI2", "space_group": "Pnma", "lattice_lengths_A": [8.895, 5.285, 10.696], "face": "(100)", "cells_in_the_ending": 1, "outer_planes_before_relaxing": "I, I at 1.0 Å, Ba₂ at 2.0 Å, I at 2.9 Å", "on_the_relaxed_bare_face": "each element's outermost atom lies at a depth of 0.0 Å for I and 1.5 Å for Ba", "hse06_gap_eV": 3.9, "r2scan_rvv10_gap_without_spin_orbit_coupling_eV": 3.68, "spin_orbit_coupling_included": true, "bare_ionisation_energy_eV": 6.95, "bare_electron_affinity_eV": 3.05}, "film": {"formula": "CrB", "space_group": "Cmcm", "lattice_lengths_A": [2.905, 7.79, 2.899], "face": "(010)", "cells_in_the_ending": 1, "outer_planes_before_relaxing": "Cr, B at 0.6 Å, B at 1.6 Å, Cr at 2.3 Å", "on_the_relaxed_bare_face": "each element's outermost atom lies at a depth of 0.0 Å for Cr and 0.4 Å for B", "note": "The lattice lengths are the unstrained crystal's, and the bare levels the strained film's.", "bare_work_function_eV": 4.15}, "fit": "13 cells of CrB(010) on 2 of BaI₂(100), with [203] along [010], in 113.1 Å² and 216 atoms; the film is strained by +2.2% and +1.1% in the plane and −0.6% along its normal", "values": {"electron_barrier_eV": 1.51, "hole_barrier_eV": 2.39, "work_of_separation_J_per_m2": 0.8, "shortest_distance_across_A": 2.65, "interface_dipole_eV": -0.41}, "standard_errors": {}, "definitions": {"electron_barrier_eV": "The substrate's conduction edge less the Fermi level.", "hole_barrier_eV": "The Fermi level less the substrate's valence edge.", "work_of_separation_J_per_m2": "The energy to part the interface into two relaxed slabs, with the film still strained.", "shortest_distance_across_A": "The shortest distance between an atom of the substrate and one of the film.", "interface_dipole_eV": "How far joining raises the film's levels against the substrate's, from where a common vacuum level puts them."}, "search": ["the learned potential PET-MAD, with D3's dispersion, relaxed 32 placings of 4 pairs of endings, and has a work of separation of 0.87 J/m² for this one", "BaI₂ ends, before relaxing and in one cell of its face, in I, I at 1.0 Å, Ba₂ at 2.0 Å, I at 2.9 Å", "CrB ends, before relaxing and in one cell of its face, in Cr, B at 0.6 Å, B at 1.6 Å, Cr at 2.3 Å"], "other_endings": ["in the same DFT with BaI₂ ending in I, I at 1.5 Å, Ba₂ at 2.5 Å, which ranks 0.18 J/m² behind: electron barrier 0.87 eV, hole barrier 3.02 eV, dipole −0.10 eV and work of separation 0.61 J/m², with a bare ionisation energy of 7.27 eV for BaI₂ and Cr–I nearest across (its joined cell's furthest atom, of I, moved 0.77 Å)", "in the same DFT with CrB ending in B, Cr at 0.6 Å, Cr at 2.3 Å, B at 2.9 Å, which ranks 0.34 J/m² behind: electron barrier 1.91 eV, hole barrier 1.99 eV, dipole +0.05 eV and work of separation 0.42 J/m², with a bare work function of 5.02 eV for CrB and Cr–I nearest across (its joined cell's furthest atom, of I, moved 1.12 Å)"], "bonding": "shortest distance across 2.65 Å (Cr–I, the film's atom first); contacts within 1.17 times their covalent radii and 0.7 Å of both atoms' shortest: Cr–I 8.0 per nm² at 2.65–3.06 Å, B–Ba 0.9 per nm² at 3.47 Å, Cr–Ba 3.5 per nm² at 3.53–4.02 Å", "structure": {"cell_A": [[10.57, 0.0, 0.0], [0.0, 10.696, 0.0], [0.0, 0.0, 46.08]], "symbols": "I I Ba Ba I I I I Ba Ba I I I I Ba Ba I I I I Ba Ba I I I I Ba Ba I I I I Ba Ba I I I I Ba Ba I I I I Ba Ba I I I I Ba Ba I I I I Ba Ba I I Cr B B Cr Cr B B Cr Cr B B Cr Cr B B Cr Cr B B Cr Cr B B Cr Cr B B Cr Cr B B Cr Cr B B Cr Cr B B Cr Cr B B Cr Cr B B Cr Cr B B Cr Cr B B Cr Cr B B Cr Cr B B Cr Cr B B Cr Cr B B Cr Cr B B Cr Cr B B Cr Cr B B Cr Cr B B Cr Cr B B Cr Cr B B Cr Cr B B Cr Cr B B Cr Cr B B Cr Cr B B Cr Cr B B Cr Cr B B Cr Cr B B Cr Cr B B Cr Cr B B Cr Cr B B Cr Cr B B Cr Cr B B Cr Cr B B Cr Cr B B Cr Cr B B Cr", "substrate_atoms": 60, "positions_from_the_learned_potential_A": [[1.31, 3.27, 6.73], [1.32, 9.8, 7.02], [1.32, 6.67, 8.56], [3.96, 1.34, 8.21], [3.97, 4.68, 9.38], [3.97, 8.88, 10.26], [1.32, 1.71, 10.83], [1.32, 6.1, 11.93], [1.32, 9.42, 12.87], [3.96, 4.07, 12.9], [3.96, 0.75, 13.83], [3.96, 7.14, 14.87], [1.32, 3.55, 15.34], [1.32, 9.95, 16.38], [1.32, 6.63, 17.31], [3.96, 1.28, 17.35], [3.96, 4.6, 18.28], [3.96, 8.9, 19.32], [1.32, 1.8, 19.79], [1.32, 6.1, 20.83], [1.32, 9.42, 21.76], [3.96, 4.07, 21.79], [3.96, 0.75, 22.73], [3.82, 7.1, 23.77], [1.29, 3.47, 24.7], [1.49, 9.99, 25.37], [1.33, 6.57, 26.38], [4.05, 1.48, 26.32], [4.33, 4.83, 27.29], [4.12, 8.64, 27.6], [6.6, 3.27, 6.73], [6.6, 9.8, 7.02], [6.6, 6.67, 8.56], [9.25, 1.34, 8.21], [9.25, 4.68, 9.38], [9.26, 8.88, 10.26], [6.6, 1.71, 10.83], [6.61, 6.1, 11.93], [6.61, 9.42, 12.87], [9.25, 4.07, 12.9], [9.25, 0.75, 13.83], [9.25, 7.14, 14.87], [6.61, 3.55, 15.34], [6.61, 9.95, 16.38], [6.61, 6.63, 17.31], [9.25, 1.28, 17.35], [9.25, 4.6, 18.28], [9.25, 8.9, 19.32], [6.61, 1.8, 19.79], [6.61, 6.1, 20.83], [6.61, 9.42, 21.76], [9.25, 4.07, 21.79], [9.25, 0.75, 22.73], [9.45, 7.09, 23.72], [6.51, 3.53, 24.17], [6.61, 10.11, 25.25], [6.65, 6.69, 25.68], [9.37, 1.1, 26.42], [8.59, 4.34, 27.31], [9.16, 8.33, 27.37], [9.64, 10.39, 39.35], [1.1, 9.98, 38.93], [10.45, 9.16, 37.85], [1.91, 8.75, 37.22], [10.45, 9.16, 35.61], [1.91, 8.75, 35.0], [0.69, 7.93, 33.99], [1.1, 9.99, 33.38], [9.64, 10.41, 31.75], [1.13, 9.97, 31.14], [10.5, 9.17, 30.12], [2.0, 8.76, 29.6], [8.01, 2.16, 39.35], [10.05, 1.75, 38.93], [8.82, 0.93, 37.85], [0.29, 0.52, 37.22], [8.83, 0.93, 35.61], [0.29, 0.52, 35.0], [9.64, 10.39, 33.99], [10.04, 1.75, 33.37], [8.01, 2.16, 31.75], [10.02, 1.77, 31.1], [8.83, 0.94, 29.97], [0.33, 0.54, 29.65], [8.83, 6.28, 39.35], [0.29, 5.87, 38.93], [9.64, 5.04, 37.85], [1.1, 4.64, 37.22], [9.64, 5.05, 35.61], [1.1, 4.64, 35.0], [10.45, 3.81, 33.99], [0.29, 5.87, 33.38], [8.82, 6.29, 31.77], [0.3, 5.9, 31.13], [9.65, 5.08, 30.14], [1.1, 4.61, 29.66], [7.2, 8.75, 39.35], [9.23, 8.33, 38.93], [8.01, 7.51, 37.85], [10.04, 7.1, 37.22], [8.01, 7.51, 35.61], [10.04, 7.1, 35.0], [8.82, 6.28, 33.99], [9.23, 8.34, 33.38], [7.2, 8.75, 31.76], [9.24, 8.35, 31.14], [7.98, 7.51, 30.12], [10.02, 7.15, 29.6], [5.57, 0.52, 39.35], [7.61, 0.11, 38.93], [6.39, 9.98, 37.85], [8.42, 9.57, 37.22], [6.39, 9.98, 35.61], [8.42, 9.57, 35.0], [7.2, 8.75, 33.99], [7.61, 0.11, 33.37], [5.58, 0.52, 31.75], [7.63, 0.11, 31.1], [6.41, 9.97, 30.06], [8.46, 9.55, 29.6], [3.95, 2.99, 39.35], [5.98, 2.58, 38.93], [4.76, 1.75, 37.85], [6.79, 1.34, 37.22], [4.76, 1.76, 35.61], [6.79, 1.34, 35.0], [5.57, 0.52, 33.99], [5.98, 2.57, 33.37], [3.95, 2.97, 31.77], [5.96, 2.57, 31.12], [4.74, 1.74, 29.99], [6.78, 1.34, 29.61], [6.39, 4.63, 39.35], [8.42, 4.22, 38.93], [7.2, 3.4, 37.85], [9.23, 2.99, 37.22], [7.2, 3.4, 35.61], [9.23, 2.99, 35.0], [8.01, 2.17, 33.99], [8.42, 4.22, 33.38], [6.38, 4.63, 31.76], [8.41, 4.23, 31.15], [7.17, 3.39, 30.1], [9.21, 3.05, 29.58], [4.76, 7.1, 39.35], [6.79, 6.69, 38.93], [5.57, 5.87, 37.85], [7.6, 5.46, 37.22], [5.57, 5.87, 35.61], [7.6, 5.46, 35.0], [6.39, 4.63, 33.99], [6.79, 6.69, 33.38], [4.76, 7.08, 31.79], [6.78, 6.69, 31.13], [5.6, 5.86, 30.1], [7.64, 5.43, 29.6], [3.13, 9.57, 39.35], [5.17, 9.16, 38.93], [3.95, 8.34, 37.85], [5.98, 7.93, 37.22], [3.95, 8.34, 35.61], [5.98, 7.93, 35.0], [4.76, 7.1, 33.99], [5.17, 9.16, 33.39], [3.13, 9.58, 31.8], [5.19, 9.16, 31.17], [3.96, 8.31, 30.29], [5.9, 7.93, 29.6], [1.51, 1.34, 39.35], [3.54, 0.93, 38.93], [2.32, 0.11, 37.85], [4.35, 10.39, 37.22], [2.32, 0.11, 35.61], [4.35, 10.39, 35.0], [3.13, 9.57, 33.99], [3.54, 0.93, 33.37], [1.5, 1.34, 31.77], [3.55, 0.92, 31.12], [2.34, 0.11, 30.06], [4.35, 10.34, 29.62], [2.32, 5.45, 39.35], [4.35, 5.04, 38.93], [3.13, 4.22, 37.85], [5.17, 3.81, 37.22], [3.13, 4.22, 35.61], [5.17, 3.81, 35.0], [3.95, 2.99, 33.99], [4.35, 5.04, 33.38], [2.31, 5.47, 31.76], [4.35, 5.04, 31.14], [3.11, 4.2, 30.14], [5.13, 3.8, 29.6], [0.69, 7.92, 39.35], [2.73, 7.51, 38.93], [1.51, 6.69, 37.85], [3.54, 6.28, 37.22], [1.51, 6.69, 35.61], [3.54, 6.28, 35.0], [2.32, 5.46, 33.99], [2.72, 7.51, 33.39], [0.71, 7.92, 31.76], [2.71, 7.48, 31.14], [1.51, 6.69, 29.99], [3.57, 6.25, 29.58], [10.45, 3.81, 39.35], [1.91, 3.4, 38.93], [0.69, 2.58, 37.85], [2.73, 2.17, 37.22], [0.69, 2.58, 35.61], [2.73, 2.17, 35.0], [1.51, 1.34, 33.99], [1.91, 3.4, 33.38], [10.44, 3.82, 31.77], [1.89, 3.39, 31.18], [0.67, 2.59, 30.04], [2.68, 2.17, 29.66]], "relaxed_positions_A": [[1.31, 3.27, 6.73], [1.32, 9.8, 7.02], [1.32, 6.67, 8.56], [3.96, 1.34, 8.21], [3.97, 4.68, 9.38], [3.97, 8.88, 10.26], [1.32, 1.71, 10.83], [1.32, 6.1, 11.93], [1.32, 9.42, 12.87], [3.96, 4.07, 12.9], [3.96, 0.75, 13.83], [3.96, 7.14, 14.87], [1.32, 3.55, 15.34], [1.32, 9.95, 16.38], [1.32, 6.63, 17.31], [3.96, 1.28, 17.35], [3.96, 4.6, 18.28], [3.96, 8.9, 19.32], [1.32, 1.8, 19.79], [1.32, 6.1, 20.83], [1.32, 9.42, 21.76], [3.96, 4.07, 21.79], [3.96, 0.75, 22.73], [3.88, 7.2, 23.69], [1.33, 3.57, 24.47], [1.41, 10.05, 25.3], [1.35, 6.63, 26.38], [4.02, 1.48, 26.29], [4.19, 4.79, 27.27], [4.11, 8.84, 27.49], [6.6, 3.27, 6.73], [6.6, 9.8, 7.02], [6.6, 6.67, 8.56], [9.25, 1.34, 8.21], [9.25, 4.68, 9.38], [9.26, 8.88, 10.26], [6.6, 1.71, 10.83], [6.61, 6.1, 11.93], [6.61, 9.42, 12.87], [9.25, 4.07, 12.9], [9.25, 0.75, 13.83], [9.25, 7.14, 14.87], [6.61, 3.55, 15.34], [6.61, 9.95, 16.38], [6.61, 6.63, 17.31], [9.25, 1.28, 17.35], [9.25, 4.6, 18.28], [9.25, 8.9, 19.32], [6.61, 1.8, 19.79], [6.61, 6.1, 20.83], [6.61, 9.42, 21.76], [9.25, 4.07, 21.79], [9.25, 0.75, 22.73], [9.33, 7.14, 23.66], [6.49, 3.59, 24.15], [6.65, 10.18, 25.23], [6.6, 6.71, 25.86], [9.35, 1.06, 26.58], [8.76, 4.35, 27.27], [9.17, 8.33, 27.36], [9.64, 10.35, 39.4], [1.1, 9.94, 38.98], [10.45, 9.12, 37.9], [1.91, 8.71, 37.27], [10.45, 9.12, 35.66], [1.91, 8.71, 35.05], [0.69, 7.89, 34.04], [1.1, 9.95, 33.43], [9.64, 10.37, 31.8], [1.12, 9.95, 31.18], [10.5, 9.14, 30.15], [1.98, 8.72, 29.68], [8.01, 2.13, 39.4], [10.04, 1.71, 38.98], [8.82, 0.89, 37.9], [0.29, 0.48, 37.27], [8.82, 0.89, 35.66], [0.29, 0.48, 35.05], [9.64, 10.36, 34.04], [10.04, 1.72, 33.42], [8.01, 2.13, 31.8], [10.03, 1.72, 31.14], [8.83, 0.91, 30.0], [0.33, 0.49, 29.69], [8.82, 6.24, 39.4], [0.29, 5.83, 38.98], [9.64, 5.01, 37.9], [1.1, 4.6, 37.27], [9.64, 5.01, 35.66], [1.1, 4.6, 35.05], [10.45, 3.77, 34.04], [0.29, 5.83, 33.43], [8.82, 6.25, 31.82], [0.3, 5.85, 31.16], [9.65, 5.05, 30.17], [1.09, 4.58, 29.71], [7.2, 8.71, 39.4], [9.23, 8.3, 38.98], [8.01, 7.48, 37.9], [10.04, 7.07, 37.27], [8.01, 7.48, 35.66], [10.04, 7.07, 35.05], [8.82, 6.24, 34.04], [9.23, 8.3, 33.42], [7.21, 8.72, 31.82], [9.24, 8.31, 31.16], [7.98, 7.48, 30.15], [10.03, 7.11, 29.66], [5.57, 0.48, 39.4], [7.61, 0.07, 38.98], [6.38, 9.94, 37.9], [8.42, 9.53, 37.27], [6.39, 9.95, 35.66], [8.42, 9.53, 35.05], [7.2, 8.71, 34.04], [7.61, 0.08, 33.41], [5.58, 0.49, 31.81], [7.62, 0.09, 31.13], [6.41, 9.94, 30.11], [8.45, 9.51, 29.65], [3.95, 2.95, 39.4], [5.98, 2.54, 38.98], [4.76, 1.72, 37.9], [6.79, 1.31, 37.27], [4.76, 1.72, 35.66], [6.79, 1.31, 35.05], [5.57, 0.48, 34.04], [5.98, 2.53, 33.42], [3.95, 2.93, 31.82], [5.96, 2.53, 31.14], [4.74, 1.7, 30.04], [6.78, 1.3, 29.66], [6.39, 4.59, 39.4], [8.42, 4.18, 38.98], [7.2, 3.36, 37.9], [9.23, 2.95, 37.27], [7.2, 3.36, 35.66], [9.23, 2.95, 35.05], [8.01, 2.13, 34.04], [8.42, 4.19, 33.42], [6.38, 4.59, 31.81], [8.4, 4.19, 31.17], [7.17, 3.36, 30.12], [9.22, 3.01, 29.65], [4.76, 7.06, 39.4], [6.79, 6.65, 38.98], [5.57, 5.83, 37.9], [7.6, 5.42, 37.27], [5.57, 5.83, 35.66], [7.6, 5.42, 35.05], [6.38, 4.6, 34.04], [6.79, 6.65, 33.43], [4.77, 7.04, 31.83], [6.79, 6.65, 31.16], [5.59, 5.82, 30.12], [7.64, 5.41, 29.66], [3.13, 9.53, 39.4], [5.17, 9.12, 38.98], [3.95, 8.3, 37.9], [5.98, 7.89, 37.27], [3.95, 8.3, 35.66], [5.98, 7.89, 35.05], [4.76, 7.06, 34.04], [5.17, 9.12, 33.43], [3.13, 9.54, 31.83], [5.19, 9.12, 31.2], [3.95, 8.26, 30.27], [5.92, 7.9, 29.67], [1.51, 1.3, 39.4], [3.54, 0.89, 38.98], [2.32, 0.07, 37.9], [4.35, 10.36, 37.27], [2.32, 0.07, 35.66], [4.35, 10.36, 35.05], [3.13, 9.53, 34.04], [3.54, 0.9, 33.42], [1.5, 1.3, 31.82], [3.55, 0.89, 31.16], [2.33, 0.08, 30.1], [4.35, 10.31, 29.68], [2.32, 5.42, 39.4], [4.35, 5.01, 38.98], [3.13, 4.18, 37.9], [5.17, 3.77, 37.27], [3.13, 4.19, 35.66], [5.16, 3.77, 35.05], [3.95, 2.95, 34.04], [4.35, 5.01, 33.42], [2.31, 5.43, 31.82], [4.36, 4.99, 31.17], [3.11, 4.16, 30.18], [5.13, 3.78, 29.65], [0.69, 7.89, 39.4], [2.73, 7.47, 38.98], [1.51, 6.65, 37.9], [3.54, 6.24, 37.27], [1.51, 6.65, 35.66], [3.54, 6.24, 35.05], [2.32, 5.42, 34.04], [2.72, 7.47, 33.43], [0.7, 7.88, 31.81], [2.7, 7.45, 31.18], [1.5, 6.66, 30.03], [3.55, 6.19, 29.69], [10.45, 3.77, 39.4], [1.91, 3.36, 38.98], [0.69, 2.54, 37.9], [2.73, 2.13, 37.27], [0.69, 2.54, 35.66], [2.73, 2.13, 35.05], [1.51, 1.31, 34.04], [1.91, 3.36, 33.43], [10.44, 3.77, 31.82], [1.89, 3.35, 31.2], [0.67, 2.55, 30.08], [2.69, 2.13, 29.71]], "largest_force_eV_per_A": 0.045}, "run_times": ["structure search with the learned potential PET-MAD and D3 (216 atoms): 336 s on 16 vCPUs (Intel Xeon).", "r²SCAN+rVV10 potentials and edges of a bulk crystal in our DFT code (12 atoms): 6 s on 16 vCPUs (AMD EPYC).", "HSE06 band edges of a bulk crystal in our DFT code (12 atoms): 20 s on 16 vCPUs (AMD EPYC).", "r²SCAN+rVV10 relaxation of a slab in our DFT code, 7 runs (60 to 216 atoms): 53 to 2,543 s each on 16 vCPUs (Intel Xeon).", "r²SCAN+rVV10 single point of a slab in our DFT code, 3 runs (216 atoms): 472 to 775 s each on 60 vCPUs (AMD EPYC, Intel Xeon).", "r²SCAN+rVV10 single point of a slab in our DFT code, 4 runs (60 to 156 atoms): 246 to 570 s each on 16 vCPUs (Intel Xeon)."]}